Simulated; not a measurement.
{"formula": "La3Si2O8F", "space_group": "C2/c", "property": "phonon spectrum", "method": {"name": "harmonic phonons by finite displacements in r²SCAN", "program": "The DFT code for the forces and phonopy 4.13 for the interpolation, with our own scripts for the force constants and sums", "known_error": "In our tests of r²SCAN on insulators without moments, the highest optical frequency at Γ, without any longitudinal shift, was typically 1.3% from the measured one (91 crystals) and the entropy at 298 K 1.2% (62), with nine in ten within about 6 and 4%, but one soft polar mode was 30% too low."}, "notes": ["The force constants are from frozen waves at 6 distinct wavevectors, on a superlattice that is at least 13 Å across.", "The LO–TO splitting is from Born charges and ε∞ found by perturbation theory with r²SCAN.", "The optical frequencies at Γ are without the shift of the longitudinal modes.", "The sums over the modes are given whether or not the crystal survives to each temperature, and leave out anharmonicity and thermal expansion.", "An instability between the calculated wavevectors could be missed, as could a weak one to a uniform strain.", "The Debye temperature is that of a Debye spectrum with the same mean frequency, and can lie far from the usual one, which rests on the sound waves.", "The dispersion's lines are in the reciprocal axes of the conventional cell, and run from Γ up to the wave that doubles the primitive cell. A point with * is interpolated, which is least sure for the lowest branches, and can make a real mode imaginary. At ζ = 0 the longitudinal modes have their shift for that direction.", "Wavevectors q are in the reciprocal axes of the conventional cell.", "The remaining notes are on the crystal's structure and ground state.", "The gap in r²SCAN is typically 20 to 30% too narrow, by our tests."], "structure": {"cell": {"a": 13.659, "b": 6.514, "c": 8.976, "beta": 96.99}, "sites": [["La", "4e", 0, 0.1039, 0.25], ["La", "8f", 0.1722, 0.4005, 0.6785], ["Si", "8f", 0.1595, 0.046, 0.0237], ["O", "8f", 0.0763, 0.1318, 0.5392], ["O", "8f", 0.1422, 0.2355, 0.1349], ["O", "8f", 0.1526, 0.1022, 0.8469], ["O", "8f", 0.2328, 0.443, 0.4223], ["F", "4e", 0, 0.4911, 0.25]], "relaxed_in": "r²SCAN", "starting_structure": "a guess, made by putting other elements into another crystal's structure, and relaxing or resizing it with learned potentials"}, "values": {"has_imaginary_modes": false, "highest_frequency_cm-1": 1019, "optical_frequencies_at_gamma_cm-1": [74, 78, 88, 92, 92, 98, 114, 116, 118, 118, 128, 128, 129, 132, 148, 152, 160, 172, 174, 182, 182, 183, 189, 193, 202, 205, 214, 217, 221, 225, 227, 232, 238, 239, 243, 248, 262, 265, 267, 280, 282, 302, 316, 320, 328, 373, 376, 387, 401, 408, 409, 429, 460, 468, 484, 490, 502, 515, 520, 526, 528, 530, 557, 574, 576, 832, 833, 835, 836, 873, 874, 884, 891, 895, 898, 916, 917, 937, 944, 961, 1009], "highest_longitudinal_frequency_at_gamma_cm-1": 1019, "frequencies_at_zone_boundary_cm-1": {"q = (0, 0, 1/2)": [54, 54, 55, 55, 87, 87, 96, 96, 105, 105, 112, 112, 125, 125, 133, 133, 140, 140, 147, 147, 171, 171, 183, 183, 189, 189, 195, 195, 213, 213, 217, 217, 226, 226, 241, 241, 249, 249, 252, 252, 267, 267, 281, 281, 324, 324, 342, 342, 378, 378, 396, 396, 410, 410, 453, 453, 465, 465, 490, 490, 519, 519, 546, 546, 563, 563, 568, 568, 832, 832, 836, 836, 875, 875, 887, 887, 901, 901, 911, 911, 951, 951, 1015, 1015], "q = (1/2, 1/2, 0)": [57, 70, 71, 72, 79, 86, 90, 95, 102, 109, 114, 117, 130, 131, 136, 142, 145, 150, 160, 168, 170, 175, 176, 179, 182, 182, 195, 199, 201, 210, 213, 219, 221, 224, 229, 242, 245, 257, 262, 269, 276, 278, 291, 296, 296, 317, 318, 330, 361, 378, 390, 393, 401, 410, 441, 464, 475, 488, 490, 512, 522, 532, 532, 534, 534, 559, 570, 570, 826, 834, 835, 840, 867, 881, 885, 893, 897, 898, 945, 952, 952, 965, 967, 975], "q = (1, 0, 0)": [57, 66, 69, 70, 75, 78, 88, 90, 101, 108, 110, 117, 121, 122, 128, 135, 146, 150, 161, 161, 162, 169, 170, 178, 181, 184, 196, 196, 215, 218, 223, 225, 225, 227, 238, 240, 258, 259, 261, 267, 282, 285, 285, 290, 291, 303, 311, 321, 361, 383, 384, 400, 410, 435, 443, 450, 470, 491, 507, 509, 524, 525, 525, 529, 545, 562, 566, 582, 827, 828, 837, 839, 874, 889, 889, 889, 896, 898, 919, 938, 941, 956, 972, 990], "q = (1/2, 1/2, 1/2)": [64, 66, 74, 75, 80, 87, 95, 97, 99, 104, 111, 117, 122, 134, 142, 143, 147, 153, 161, 168, 172, 175, 176, 179, 187, 191, 192, 197, 198, 209, 215, 220, 221, 230, 232, 243, 246, 251, 261, 264, 266, 277, 278, 291, 304, 307, 315, 334, 365, 386, 394, 397, 401, 420, 438, 446, 472, 484, 487, 507, 517, 522, 543, 544, 550, 557, 566, 578, 826, 834, 834, 840, 867, 882, 884, 892, 911, 917, 920, 924, 952, 959, 983, 988], "q = (1, 0, 1/2)": [66, 66, 69, 69, 74, 74, 88, 88, 102, 102, 115, 115, 123, 123, 136, 136, 142, 142, 154, 154, 168, 168, 180, 180, 183, 183, 203, 203, 214, 214, 226, 226, 231, 231, 234, 234, 253, 253, 262, 262, 267, 267, 290, 290, 304, 304, 314, 314, 371, 371, 405, 405, 421, 421, 443, 443, 478, 478, 503, 503, 526, 526, 531, 531, 557, 557, 573, 573, 827, 827, 838, 838, 877, 877, 893, 893, 903, 903, 914, 914, 968, 968, 977, 977]}, "dispersion_cm-1": {"(ζ, 0, 0)": {"ζ = 0": [0, 0, 0, 74, 78, 88, 92, 96, 98, 116, 118, 118, 124, 127, 128, 129, 136, 148, 155, 160, 172, 174, 182, 182, 185, 189, 193, 205, 214, 217, 221, 224, 227, 232, 235, 239, 243, 248, 262, 265, 267, 280, 282, 299, 307, 316, 320, 328, 373, 376, 387, 401, 408, 410, 431, 460, 479, 484, 502, 515, 520, 526, 528, 530, 546, 557, 574, 576, 832, 833, 835, 836, 874, 884, 889, 891, 895, 899, 916, 937, 941, 956, 961, 1009], "ζ = 1/2*": [35, 35, 59, 74, 78, 86, 90, 94, 95, 107, 111, 115, 124, 126, 128, 140, 141, 149, 153, 161, 165, 172, 179, 182, 184, 190, 193, 196, 213, 218, 223, 226, 227, 228, 238, 240, 247, 251, 261, 268, 274, 282, 283, 295, 300, 312, 318, 325, 363, 383, 385, 400, 410, 421, 433, 459, 483, 483, 494, 515, 523, 526, 528, 532, 548, 553, 572, 579, 829, 829, 837, 838, 874, 887, 889, 890, 896, 898, 918, 938, 941, 956, 965, 1001], "ζ = 1": [57, 66, 69, 70, 75, 78, 88, 90, 101, 108, 110, 117, 121, 122, 128, 135, 146, 150, 161, 161, 162, 169, 170, 178, 181, 184, 196, 196, 215, 218, 223, 225, 225, 227, 238, 240, 258, 259, 261, 267, 282, 285, 285, 290, 291, 303, 311, 321, 361, 383, 384, 400, 410, 435, 443, 450, 470, 491, 507, 509, 524, 525, 525, 529, 545, 562, 566, 582, 827, 828, 837, 839, 874, 889, 889, 889, 896, 898, 919, 938, 941, 956, 972, 990]}, "(0, ζ, 0)": {"ζ = 0": [0, 0, 0, 74, 78, 88, 92, 96, 98, 114, 116, 118, 119, 127, 128, 129, 132, 149, 152, 166, 172, 174, 182, 183, 189, 193, 195, 202, 205, 214, 218, 221, 225, 231, 232, 238, 239, 248, 262, 265, 267, 280, 281, 302, 316, 320, 328, 338, 373, 376, 387, 401, 408, 409, 429, 468, 481, 490, 502, 511, 515, 520, 526, 528, 530, 557, 574, 576, 832, 833, 835, 837, 873, 874, 884, 891, 895, 916, 917, 937, 944, 961, 970, 1013], "ζ = 1/2*": [62, 68, 69, 71, 73, 81, 93, 95, 105, 106, 117, 125, 127, 129, 137, 141, 148, 152, 158, 163, 171, 174, 179, 180, 181, 188, 195, 196, 206, 207, 210, 212, 221, 228, 232, 237, 247, 257, 269, 271, 272, 284, 285, 291, 301, 316, 320, 325, 367, 376, 390, 395, 397, 412, 440, 467, 469, 488, 493, 511, 525, 528, 532, 534, 535, 558, 568, 573, 828, 828, 839, 840, 873, 874, 888, 892, 897, 897, 944, 952, 953, 965, 965, 976], "ζ = 1": [57, 66, 69, 70, 75, 78, 88, 90, 101, 108, 110, 117, 121, 122, 128, 135, 146, 150, 161, 161, 162, 169, 170, 178, 181, 184, 196, 196, 215, 218, 223, 225, 225, 227, 238, 240, 258, 259, 261, 267, 282, 285, 285, 290, 291, 303, 311, 321, 361, 383, 384, 400, 410, 435, 443, 450, 470, 491, 507, 509, 524, 525, 525, 529, 545, 562, 566, 582, 827, 828, 837, 839, 874, 889, 889, 889, 896, 898, 919, 938, 941, 956, 972, 990]}, "(0, 0, ζ)": {"ζ = 0": [0, 0, 0, 74, 78, 88, 92, 92, 98, 115, 116, 118, 118, 127, 128, 129, 132, 148, 154, 160, 172, 180, 182, 182, 189, 189, 193, 203, 205, 214, 217, 221, 227, 232, 238, 239, 243, 248, 251, 265, 267, 280, 282, 287, 316, 320, 328, 361, 373, 376, 387, 401, 408, 410, 429, 460, 468, 484, 493, 502, 515, 520, 528, 530, 557, 571, 574, 576, 832, 833, 835, 836, 873, 874, 884, 891, 895, 899, 916, 921, 937, 961, 1009, 1019], "ζ = 1/4*": [27, 29, 56, 72, 72, 88, 92, 93, 101, 109, 111, 122, 122, 128, 129, 129, 136, 144, 151, 165, 171, 171, 182, 182, 185, 188, 196, 202, 206, 216, 217, 218, 227, 228, 236, 243, 243, 250, 251, 263, 265, 274, 281, 285, 320, 326, 327, 356, 374, 383, 383, 401, 408, 418, 428, 461, 467, 479, 492, 492, 517, 521, 535, 539, 561, 568, 570, 574, 832, 833, 835, 836, 874, 875, 885, 890, 897, 899, 913, 917, 942, 958, 1011, 1018], "ζ = 1/2": [54, 54, 55, 55, 87, 87, 96, 96, 105, 105, 112, 112, 125, 125, 133, 133, 140, 140, 147, 147, 171, 171, 183, 183, 189, 189, 195, 195, 213, 213, 217, 217, 226, 226, 241, 241, 249, 249, 252, 252, 267, 267, 281, 281, 324, 324, 342, 342, 378, 378, 396, 396, 410, 410, 453, 453, 465, 465, 490, 490, 519, 519, 546, 546, 563, 563, 568, 568, 832, 832, 836, 836, 875, 875, 887, 887, 901, 901, 911, 911, 951, 951, 1015, 1015]}}, "density_of_states": {"bin_width_cm-1": 100, "percent_of_modes": [10, 23, 20, 9, 9, 11, 0, 0, 10, 8, 0]}, "mean_frequency_cm-1": 391, "mean_frequency_by_element_cm-1": {"La": 133, "Si": 594, "O": 460, "F": 199}, "debye_temperature_of_the_mean_frequency_K": 750, "widest_gap_cm-1": 244, "branch_groups": [{"branches": 68, "range_cm-1": [0, 582], "kinetic_energy_percent": {"O": 55, "La": 26}}, {"branches": 4, "range_cm-1": [826, 840], "kinetic_energy_percent": {"O": 95}}, {"branches": 12, "range_cm-1": [867, 1019], "kinetic_energy_percent": {"O": 57, "Si": 43}}], "zero_point_energy_meV_per_atom": 72.7, "vibrational_free_energy_meV_per_atom": {"50 K": 72, "100 K": 71, "200 K": 60, "298 K": 43, "600 K": -46, "1000 K": -217}, "vibrational_entropy_J_per_K_mol_atoms": {"50 K": 1.6, "100 K": 5.7, "200 K": 13.8, "298 K": 20.5, "600 K": 34.9, "1000 K": 46.9}, "isochoric_heat_capacity_J_per_K_mol_atoms": {"50 K": 3.5, "100 K": 8.7, "200 K": 14.9, "298 K": 18.3, "600 K": 22.6, "1000 K": 24.0}, "isochoric_specific_heat_at_298_K_J_per_g_K": 0.413, "mean_on_site_force_constant_N_per_m": {"La": 190, "Si": 749, "O": 265, "F": 49}, "rms_displacement_along_one_axis_at_298_K_Å": {"La": 0.076, "Si": 0.07, "O": 0.091, "F": 0.124}, "rms_displacement_along_one_axis_at_0_K_Å": {"La": 0.034, "Si": 0.041, "O": 0.058, "F": 0.071}, "rms_displacement_by_axis_at_298_K_Å": {"La": {"a": 0.082, "b": 0.072, "c": 0.073}, "Si": {"a": 0.076, "b": 0.069, "c": 0.065}, "O": {"a": 0.096, "b": 0.089, "c": 0.088}, "F": {"a": 0.108, "b": 0.105, "c": 0.15}}}, "ground_state": {"method": "r²SCAN", "program": "dft", "energy_above_hull_meV_per_atom": 0, "magnetic_order": "none"}, "notes_on_the_results": {"notes": ["The zone's boundary is listed only where a wave doubles the cell. The softest mode there has 73% of its kinetic energy on La and 17% on O."]}, "run_times": {"this_property": ["r²SCAN single point (28 atoms, 32 k-points): 20 s on 4 vCPUs (AMD EPYC).", "r²SCAN single point, 193 runs: from 10 s (28 atoms, 32 k-points) to 34 s (56 atoms, 16 k-points) on 16 vCPUs (AMD EPYC), summing to 67 min.", "r²SCAN DFPT permittivity and Born charges with their ground state (28 atoms, 30 k-points, further k-points of its own for the field's response): 28 s on 16 vCPUs (AMD EPYC).", "phonopy, phonon spectrum and thermal properties from given force constants (28 atoms): 40 s on 4 vCPUs (Intel Xeon).", "phonopy, phonon density of states from given force constants (28 atoms): 15 s on 4 vCPUs (Intel Xeon).", "phonopy, phonon dispersion from given force constants (28 atoms): 2 s on 4 vCPUs (Intel Xeon).", "Together these used 18 vCPU-hours."]}}